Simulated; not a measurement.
{"formula": "LaScNi2Sn2", "space_group": "P-3m1", "property": "plasma frequency and Fermi velocity", "method": {"name": "r²SCAN", "program": "The DFT code and BoltzTraP2 26.3.1", "known_error": "In our tests on 28 metals, its plasma frequencies missed the measured ones by 13% in the median and were mostly too high, most of all in the magnets Fe and FeSn, at 1.7 and 2.6 times the measured."}, "notes": ["BoltzTraP2 interpolated the bands from 211 irreducible k-points. The sums over the Fermi surface are at 300 K, without spin–orbit coupling. The plasma frequency is Drude's, unscreened. All electrons are taken to have one mean free path λ, which isn't calculated. Correlations that make electrons heavier are left out."], "structure": {"cell": {"a": 4.443, "c": 7.35}, "sites": [["La", "1a", 0, 0, 0], ["Sc", "1b", 0, 0, 0.5], ["Ni", "2d", "1/3", "2/3", 0.3324], ["Sn", "2d", "1/3", "2/3", 0.7101]], "relaxed_in": "r²SCAN", "starting_structure": "a guess, made by putting other elements into another crystal's structure, and relaxing or resizing it with learned potentials"}, "values": {"plasma_frequency_eV": 3.68, "rms_fermi_velocity_1e5_m_per_s": 5.17, "resistivity_times_mean_free_path_1e-16_ohm_m2": 19.3, "lowest_plasma_frequency_eV": 3.39, "highest_plasma_frequency_eV": 3.81, "resistivity_times_mean_free_path_along_best_axis_1e-16_ohm_m2": 18.3, "resistivity_times_mean_free_path_along_worst_axis_1e-16_ohm_m2": 21.6}, "ground_state": {"method": "r²SCAN", "program": "dft", "energy_above_hull_meV_per_atom": 0, "magnetic_order": "none"}, "notes_on_the_results": {"notes": ["The plasma frequency is 3.81 eV in the ab plane and 3.39 along c, with a root mean square of 3.68. On their own k-mesh, these sums have 0.40 states per eV and atom at the Fermi level.", "The resistivity times λ is 18.3 × 10⁻¹⁶ Ω m² in the ab plane and 21.6 along c, with a harmonic mean of 19.3."]}, "run_times": {"this_property": ["r²SCAN single point with band energies, 2 runs (6 atoms, 450 k-points): 13 s (bands at 82 k-points) and 26 s (bands at 211 k-points) on 4 vCPUs (AMD EPYC).", "r²SCAN single point with band energies (6 atoms, 450 k-points, bands at 320 k-points): 9 s on 16 vCPUs (AMD EPYC).", "BoltzTraP2, band interpolation and Boltzmann transport, 2 runs (6 atoms, 6 bands): 3 s (82 irreducible k-points) and 3 s (211 irreducible k-points) on 4 vCPUs (AMD EPYC).", "Together these used 5.4 vCPU-minutes."]}}